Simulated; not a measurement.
{"material": "MgPd3", "structure_type": "space group Pm-3m", "space_group": "Pm-3m (221)", "method": "Plane-wave PAW DFT, on a perfect, fully ordered crystal. r²SCAN, PBEsol and RPBE each relaxed it at 0 K within its space group, and searched its primitive cell for a lower electronic or magnetic state. Each keeps its own lattice. The main method is r²SCAN, whose lattice and moments any further method takes, with no such search. Spin–orbit coupling is left out unless it's named. The values are thermal means at 295 K over the interpolated bands' Fermi surface, of both spins. ρλ is the resistivity times the mean free path if every state has the same path, and at equal specularity and reflection a lower one usually means that walls and grain boundaries cost less. Its mean is that of the mean conductivity. The ballistic conductance is per area of the named plane. Sheets are counted in the double-zone scheme where the space group sticks bands together. A separate HSE06 run did search for a lower state, and the doubts give its result. These values have no lab check of their own.", "conventional_cell_by_method": {"r²SCAN": {"a_A": 3.9314}, "PBEsol": {"a_A": 3.9062}, "RPBE": {"a_A": 4.0096}}, "primitive_cell_in_r²SCAN": {"vectors_A": [[3.9314, 0.0, 0.0], [0.0, 3.9314, 0.0], [0.0, 0.0, 3.9314]], "fractional_sites": [["Mg", 0.0, 0.0, 0.0], ["Pd", 0.0, 0.5, 0.5], ["Pd", 0.5, 0.0, 0.5], ["Pd", 0.5, 0.5, 0.0]]}, "doubts": ["Some of these results are doubtful; see the notes after them."], "by_method": {"r²SCAN": {"rho_lambda_1e-16_ohm_m2": 8.25, "ballistic_conductance_1e15_S_m2": {"(001)": 0.875, "(110)": 0.921, "(111)": 0.928, "mean over all planes": 0.909}, "area_of_both_spins_per_A2": 37.1, "mean_speed_1e5_m_s": 6.22, "states_per_eV_and_atom": 0.909}, "PBEsol": {"rho_lambda_1e-16_ohm_m2": 7.56, "ballistic_conductance_1e15_S_m2": {"(001)": 0.961, "(110)": 1.0, "(111)": 1.01, "mean over all planes": 0.992}, "area_of_both_spins_per_A2": 40.5, "mean_speed_1e5_m_s": 5.55, "states_per_eV_and_atom": 1.05}, "RPBE": {"rho_lambda_1e-16_ohm_m2": 8.49, "ballistic_conductance_1e15_S_m2": {"(001)": 0.852, "(110)": 0.895, "(111)": 0.902, "mean over all planes": 0.884}, "area_of_both_spins_per_A2": 36.0, "mean_speed_1e5_m_s": 5.62, "states_per_eV_and_atom": 1.05}, "r²SCAN with spin–orbit coupling": {"rho_lambda_1e-16_ohm_m2": 8.45, "ballistic_conductance_1e15_S_m2": {"(001)": 0.854, "(110)": 0.899, "(111)": 0.907, "mean over all planes": 0.888}, "area_of_both_spins_per_A2": 36.2, "mean_speed_1e5_m_s": 5.89, "states_per_eV_and_atom": 0.904}, "LAK": {"rho_lambda_1e-16_ohm_m2": 8.63, "ballistic_conductance_1e15_S_m2": {"(001)": 0.832, "(110)": 0.884, "(111)": 0.886, "mean over all planes": 0.869}, "area_of_both_spins_per_A2": 35.4, "mean_speed_1e5_m_s": 6.6, "states_per_eV_and_atom": 0.83}, "TASK": {"rho_lambda_1e-16_ohm_m2": 9.06, "ballistic_conductance_1e15_S_m2": {"(001)": 0.794, "(110)": 0.84, "(111)": 0.843, "mean over all planes": 0.828}, "area_of_both_spins_per_A2": 33.8, "mean_speed_1e5_m_s": 6.9, "states_per_eV_and_atom": 0.769}, "HSE06": {"rho_lambda_1e-16_ohm_m2": 9.25, "ballistic_conductance_1e15_S_m2": {"(001)": 0.774, "(110)": 0.827, "(111)": 0.824, "mean over all planes": 0.811}, "area_of_both_spins_per_A2": 33.0, "mean_speed_1e5_m_s": 7.98, "states_per_eV_and_atom": 0.589}}, "mean_rho_lambda": {"range_across_methods_as_percent_of_their_mean": 20.0, "over_copper's_in_the_same_functional": {"r²SCAN": 1.26, "PBEsol": 1.16, "RPBE": 1.23, "r²SCAN with spin–orbit coupling": 1.28, "LAK": 1.31, "TASK": 1.38, "HSE06": 1.41}}, "sheets_in_r²SCAN_at_0_K_with_at_least_1_percent_of_the_area": [{"copies": 1, "form": "closed, around holes", "percent_of_the_area": 29.0, "mean_speed_1e5_m_s": 3.91}, {"copies": 3, "form": "closed, around electrons", "percent_of_the_area": 56.0, "mean_speed_1e5_m_s": 7.21}, {"copies": 1, "form": "closed, around holes", "percent_of_the_area": 11.0, "mean_speed_1e5_m_s": 7.83}, {"copies": 1, "form": "closed, around holes", "percent_of_the_area": 2.0, "mean_speed_1e5_m_s": 4.43}, {"copies": 1, "form": "closed, around holes", "percent_of_the_area": 1.7, "mean_speed_1e5_m_s": 4.83}], "percent_of_the_projected_states_within_0.1_eV_of_the_Fermi_level_in_r²SCAN": {"Mg s": 5, "Mg p": 1, "Pd s": 6, "Pd p": 3, "Pd d": 86}, "notes_on_the_results": {"doubts": ["In HSE06 the program warned of a possible lower state, with a gap or unpaired spins, though true metals can get that warning too. A search of the primitive cell found one 4 meV an atom lower, with moments of up to 0.16 µB. All other HSE06 values here are of the higher state. In HSE06 the lower one's mean ρλ is 9.69e-16 Ω m², or 1.05 times the higher one's. Hybrids tend to overstate metals' magnetism, and no finer mesh was tried, so the real crystal may have no such state."]}, "run_times": ["r²SCAN relaxation of the crystal, with a search for lower electronic states, in the DFT code (4 atoms): 16 s on 32 vCPUs (AMD EPYC).", "PBEsol relaxation of the crystal, with a search for lower electronic states, in the DFT code (4 atoms): 13 s on 32 vCPUs (AMD EPYC).", "RPBE relaxation of the crystal, with a search for lower electronic states, in the DFT code (4 atoms): 28 s on 32 vCPUs (AMD EPYC).", "r²SCAN Fermi surface, in the DFT code (4 atoms): 9 s on 16 vCPUs (Intel Xeon).", "PBEsol Fermi surface, in the DFT code (4 atoms): 5 s on 16 vCPUs (AMD EPYC).", "RPBE Fermi surface, in the DFT code (4 atoms): 11 s on 16 vCPUs (Intel Xeon).", "r²SCAN with spin–orbit coupling Fermi surface, in the DFT code (4 atoms): 33 s on 16 vCPUs (Intel Xeon Platinum 8488C).", "LAK Fermi surface, in the DFT code (4 atoms): 14 s on 16 vCPUs (Intel Xeon).", "TASK Fermi surface, in the DFT code (4 atoms): 7 s on 16 vCPUs (AMD EPYC).", "HSE06 Fermi surface, in the DFT code (4 atoms): 19 s on 16 vCPUs (Intel Xeon 6975P-C).", "HSE06 Fermi surface after a search for lower electronic states, in the DFT code (4 atoms): 268 s on 16 vCPUs (Intel Xeon)."]}